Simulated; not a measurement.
{"property": "wetting of a surface by a metal: the energies of its first pseudomorphic layers", "metal": "V", "substrate": "Al(100)", "series": ["Whole layers on Al(100), by the metal", "Whole layers of V, by the substrate"], "slab": "The slab was cut from the bulk crystal, and its lowest 2 atoms are held. Its cell has 9 atoms.", "method": "Plane-wave PAW DFT, with a dipole correction, a 17×17 k-mesh and 0.15 eV of Gaussian smearing, from which the energies are extrapolated to none. r²SCAN+rVV10 (cutoff 450 eV) chose the structures. PBEsol (420 eV), rev-vdW-DF2 (420 eV) and RPBE (420 eV) relaxed those again wherever they give a value, with no wider search. Each of these has its own lattice constant. In the DFT code each final energy had a search for lower electronic states with collinear spins, which doesn't try every magnetic order. There is no spin–orbit, zero-point or thermal term, and no vibrations were calculated. The free atom is in each method's lowest state, which needn't be the real atom's.", "search": "Each layer has one atom in the face's smallest cell. It was relaxed from each deep hollow of the best stack so far. Each method then relaxed the best again from a shifted start with no symmetry, while the other places may be saddles. The buried layer began as the first, with its atom and the substrate's top one swapped. The face's smallest cell allows nothing with a longer period, such as a slightly denser or looser layer, a dislocation, a ripple, or an alloy or antiferromagnetic order within a layer, any of which could lie lower. The clean face is unreconstructed too, which favours wetting where the real one reconstructs.", "definitions": "A layer's energy is the best stack's with it less the best without it, for each atom, over the unstrained bulk metal. If the first is negative, a whole layer is lower than large islands on this bare surface, so the metal wets it in equilibrium. If it's positive, this pseudomorphic layer alone doesn't wet.", "known_errors": "This method missed our own mark against measurements. In r²SCAN+rVV10 the first layer's sign gave the observed growth in 29 of 35 pairs, and wrongly said 'wets' in 1 and 'does not wet' in 5, while guessing that metals alone are wetted gets 29. Most of the latter misses are cobalt's. Real growth needn't be in equilibrium, and no nitride or carbide was among those pairs. On twelve of their own faces, metals' layers, which should be zero, were within 0.04 eV of it (about 1% of their cohesive energies). The smallest cell can hold a layer that isn't stable. Growing a stack layer by layer can miss a lower one. ", "doubts": ["Some of these results are doubtful; see the notes after them."], "layers'_energies_over_the_bulk_metal_eV": {"layer 1": {"r²SCAN+rVV10": 0.78, "PBEsol": 0.99, "rev-vdW-DF2": 1.01, "RPBE": 0.82}, "layer 2": {"r²SCAN+rVV10": 0.03, "PBEsol": -0.14, "rev-vdW-DF2": -0.16, "RPBE": -0.1}, "layer 3": {"r²SCAN+rVV10": 0.08, "PBEsol": -0.03, "rev-vdW-DF2": -0.01, "RPBE": 0.04}}, "agreement_on_the_sign": {"layer 1": "all 4 methods agree", "layer 2": "too close to tell, as a value is within 0.04 eV of zero", "layer 3": "too close to tell, as a value is within 0.04 eV of zero"}, "first_layer's_change_of_the_surface_energy_J_per_m2": {"r²SCAN+rVV10": 1.57, "PBEsol": 1.96, "rev-vdW-DF2": 1.97, "RPBE": 1.59}, "first_layer's_binding_against_free_atoms_eV": {"r²SCAN+rVV10": 4.13, "PBEsol": 4.99, "rev-vdW-DF2": 4.56, "RPBE": 4.01}, "first_layer_buried_under_the_substrate's_top_layer_over_lying_on_it_eV": {"r²SCAN+rVV10": -1.01, "PBEsol": -1.1, "rev-vdW-DF2": -1.11, "RPBE": -0.97}, "free_atom's_unpaired_electrons": {"r²SCAN+rVV10": 5.0, "PBEsol": 5.0, "rev-vdW-DF2": 5.0, "RPBE": 5.0}, "bulk_metal_cohesive_energy_eV": {"r²SCAN+rVV10": 4.91, "PBEsol": 5.97, "rev-vdW-DF2": 5.56, "RPBE": 4.83}, "in_r²SCAN+rVV10": {"surface_cell_ang": [[2.821, 0.0], [0.0, 2.821]], "bulk_metal": "bcc, with a = 2.975 Å", "principal_strains_of_the_layers_percent": {"against its own bcc (100)": [-5.2, -5.2]}, "clean_slab": {"work_function_eV": 4.38}, "with 1 layer": {"neighbours_beneath_from_the_first_layer_up": ["4 Al at 2.69 Å, and straight above Al at a depth of 3.87 Å"], "Hirshfeld_moments_from_the_first_layer_up_muB": [2.0], "top_layer's_d_band_centre_within_-10_to_8_eV_of_the_Fermi_level_eV": 0.58, "work_function_eV": 4.15, "atoms_ang": ["Al 0.000 0.000 2.000", "Al 1.410 1.410 3.995", "Al 0.000 0.000 5.989", "Al 1.410 1.410 7.976", "Al 0.000 0.000 9.971", "Al 1.410 1.410 11.958", "Al 0.000 0.000 13.945", "Al 1.410 1.410 15.966", "Al 0.000 0.000 18.027", "V 1.410 1.410 19.835"]}, "with 2 layers": {"neighbours_beneath_from_the_first_layer_up": ["3 Al at 2.71 Å and 1 Al at 2.72 Å, and straight above Al at a depth of 3.90 Å", "1 V at 2.36 Å and 2 V at 2.65 Å"], "Hirshfeld_moments_from_the_first_layer_up_muB": [0.51, -1.96], "top_layer's_d_band_centre_within_-10_to_8_eV_of_the_Fermi_level_eV": 0.6, "work_function_eV": 3.68, "atoms_ang": ["Al 0.000 0.000 2.000", "Al 1.410 1.410 3.995", "Al -0.002 0.000 5.986", "Al 1.409 1.410 7.966", "Al -0.001 0.000 9.960", "Al 1.408 1.410 11.939", "Al 0.000 0.002 13.924", "Al 1.410 1.412 15.928", "Al 0.001 0.004 17.987", "V 1.408 1.411 19.827", "V 3.069 3.076 21.530"]}, "with 3 layers": {"neighbours_beneath_from_the_first_layer_up": ["4 Al at 2.69 Å, and straight above Al at a depth of 3.87 Å", "4 V at 2.52 Å, and straight above Al at a depth of 3.35 Å", "4 V at 2.48 Å, and straight above V at a depth of 3.02 Å"], "top_layer's_other_places_over_this_one_eV": {"1 V at 2.26 Å and 2 V at 2.48 Å": 0.02}, "Hirshfeld_moments_from_the_first_layer_up_muB": [-0.64, -0.49, 1.33], "top_layer's_d_band_centre_within_-10_to_8_eV_of_the_Fermi_level_eV": 0.78, "work_function_eV": 3.75, "atoms_ang": ["Al 0.000 0.000 2.000", "Al 1.410 1.410 3.995", "Al 0.000 0.000 5.984", "Al 1.410 1.410 7.967", "Al 0.000 0.000 9.963", "Al 1.410 1.410 11.940", "Al 0.000 0.000 13.934", "Al 1.410 1.410 15.950", "Al 0.000 0.000 18.010", "V 1.410 1.410 19.817", "V 2.821 2.821 21.359", "V 4.232 4.232 22.833"]}, "with the buried layer": {"top_atoms_ang": ["Al 0.000 0.000 13.930", "Al 1.410 1.410 15.983", "V 0.000 0.000 17.818", "Al 1.410 1.410 19.596"]}}, "notes_on_the_results": {"doubts": ["The program questioned the state or energy of the free atom in PBEsol (fractionally_occupied_shell) and the free atom in rev-vdW-DF2 (fractionally_occupied_shell).", "With the stack of 2, a layer moved from r²SCAN+rVV10's structure by 0.3 Å in PBEsol and 0.3 Å in rev-vdW-DF2, so that energy is of another structure, which also affects any that is counted from it."]}, "run_times": ["r²SCAN+rVV10 relaxation of a bulk metal in the DFT code, 2 runs (1 atoms): 7 to 10 s each on 8 vCPUs (AMD EPYC).", "r²SCAN+rVV10 relaxation of a clean slab (9 atoms): 28 s on 16 vCPUs (AMD EPYC).", "r²SCAN+rVV10 relaxation of whole layers, with the search for lower states, in the DFT code, 11 runs (10 to 12 atoms): 194 to 2,422 s each on 8 vCPUs (AMD EPYC, Intel Xeon).", "r²SCAN+rVV10 relaxation of whole layers from a shifted start, with no symmetry, in the DFT code, 8 runs (10 to 12 atoms): 113 to 662 s each on 8 vCPUs (AMD EPYC, Intel Xeon).", "PBEsol relaxation of a bulk metal in the DFT code, 2 runs (1 atoms): 5 to 11 s each on 8 vCPUs (AMD EPYC).", "PBEsol relaxation of a clean slab (9 atoms): 7 s on 16 vCPUs (AMD EPYC).", "PBEsol relaxation of whole layers, with the search for lower states, in the DFT code, 4 runs (10 to 12 atoms): 51 to 212 s each on 8 vCPUs (AMD EPYC).", "PBEsol relaxation of whole layers from a shifted start, with no symmetry, in the DFT code, 4 runs (10 to 12 atoms): 51 to 100 s each on 8 vCPUs (AMD EPYC).", "rev-vdW-DF2 relaxation of a bulk metal in the DFT code, 2 runs (1 atoms): 6 to 11 s each on 8 vCPUs (AMD EPYC).", "rev-vdW-DF2 relaxation of a clean slab (9 atoms): 8 s on 16 vCPUs (AMD EPYC).", "rev-vdW-DF2 relaxation of whole layers, with the search for lower states, in the DFT code, 4 runs (10 to 12 atoms): 65 to 348 s each on 8 vCPUs (AMD EPYC).", "rev-vdW-DF2 relaxation of whole layers from a shifted start, with no symmetry, in the DFT code, 4 runs (10 to 12 atoms): 53 to 104 s each on 8 vCPUs (AMD EPYC).", "RPBE relaxation of a bulk metal in the DFT code, 2 runs (1 atoms): 6 to 10 s each on 8 vCPUs (AMD EPYC).", "RPBE relaxation of a clean slab (9 atoms): 6 s on 16 vCPUs (AMD EPYC).", "RPBE relaxation of whole layers, with the search for lower states, in the DFT code, 4 runs (10 to 12 atoms): 56 to 214 s each on 8 vCPUs (AMD EPYC).", "RPBE relaxation of whole layers from a shifted start, with no symmetry, in the DFT code, 4 runs (10 to 12 atoms): 46 to 100 s each on 8 vCPUs (AMD EPYC).", "r²SCAN+rVV10 single point of a clean slab, with the search for lower states, in the DFT code (9 atoms): 28 s on 16 vCPUs (AMD EPYC).", "r²SCAN+rVV10 states of a free atom in the DFT code (1 atoms): 68 s on 8 vCPUs (AMD EPYC).", "PBEsol single point of a clean slab, with the search for lower states, in the DFT code (9 atoms): 17 s on 16 vCPUs (AMD EPYC).", "PBEsol states of a free atom in the DFT code (1 atoms): 22 s on 8 vCPUs (AMD EPYC).", "rev-vdW-DF2 single point of a clean slab, with the search for lower states, in the DFT code (9 atoms): 21 s on 16 vCPUs (AMD EPYC).", "rev-vdW-DF2 states of a free atom in the DFT code (1 atoms): 48 s on 8 vCPUs (AMD EPYC).", "RPBE single point of a clean slab, with the search for lower states, in the DFT code (9 atoms): 20 s on 16 vCPUs (AMD EPYC).", "RPBE states of a free atom in the DFT code (1 atoms): 31 s on 8 vCPUs (AMD EPYC)."]}